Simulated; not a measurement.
{"material": "P4/mbm YB₄(100) on Cmc2₁ HfGeTe₄(010)", "family": "metals on semiconductors and insulators", "design": {"substrate": "HfGeTe4", "film": "YB4", "fit": 1}, "method": "One abrupt interface between two stoichiometric slabs in vacuum, at 0 K, with the film strained to the substrate. Indices are on the axes of each space group's standard setting. Each crystal was relaxed beforehand in r²SCAN+rVV10 in VASP. The learned potential PET-MAD ranked its faces and endings, and with D3 chose the arrangement, and but for magnetic metals and some other magnets set the film's thinning and inner displacements and each slab's far face, which DFT holds as they are. r²SCAN+rVV10 in our DFT code (PAW, 480 eV, dipole correction) relaxed up to 6 Å on each side of the interface, and the same atoms of each slab alone, for up to three pairs of endings. The values are those of the pair with the highest work of separation less the cost of its two cuts, which is the potential's less what the bare slabs gain in DFT. Band edges are those of the unstrained bulk crystals in HSE06, plus any spin–orbit shift from r²SCAN in VASP, lined up by the atoms' potentials in each slab's middle, and followed to the interface along any field there.", "check_against_measurements": {"summary": "The barriers were compared with published measurements on 249 pairs, whatever face was measured and with a pair's two barriers related by its measured gap, and were 0.45 eV off for electrons and 0.53 for holes (root mean square), with the largest misses on wide gaps. Their differences between two substrates under one metal beat predicting none, though for electrons only narrowly without the gaps of over 5 eV, but those between two metals on one substrate didn't: they were 0.44 eV off against 0.38, though 70% of those measured at 0.2 eV or more had the right sign. The works were compared with those of 62 pairs, mostly from liquid drops on ceramics or glass and then raised by 28% (the median by which the solid metals' calculated surface energies exceed their liquids' measured surface tensions), and were 0.76 J/m² too high on average, most of all on nitrides, SiC and diamond, and their differences were worse than predicting none (1.04 against 0.54 J/m²). The dipole is unchecked. Where two metals' barriers were calculated to differ by 0.65 eV or more, the measured difference was typically a third of that, so a ranking of metals is the calculation's, and may not hold in real contacts. The 25 electron barriers that were calculated at 0.6 eV or less, with 1.5 eV or more for holes, were 0.5 eV too low on average. About a fifth of the library was added after this comparison: most of its magnets, ordered alloys and semimetals, every crystal of over 24 atoms, and those with Pr, Nd or a noble gas. Eleven electron barriers with those metals, seven of them Cr's, were then 0.77 eV off, or 0.43 without Cr on BN, which was 2.2 eV too low. Three more were stopped unfinished.", "properties": {"electron barrier": {"bar": "missed, with an error in a change of substrate of 0.63 eV, against a bar of 0.40 and 1.31 for predicting no change", "least_change_taken_as_resolved": "0.65 eV"}, "hole barrier": {"bar": "missed, with an error in a change of substrate of 0.80 eV, against a bar of 0.40 and 1.71 for predicting no change", "least_change_taken_as_resolved": "0.8 eV"}}, "failed": {"a barrier's change between two metals on one substrate": "an error of 0.44 eV, against a bar of 0.40 and 0.38 for predicting no change", "work of separation": "an error in a change of 1.04 J/m², against a bar of 0.45 and 0.54 for predicting no change"}}, "known_limit": "Against measurements of liquid metals on crystals with a gap, this method's works of separation did worse than predicting no change. They are those of ideal, clean faces, and can be many times the measured ones, above all on diamond, SiC and nitrides. Our DFT code often warns that a k-mesh, which is shifted off Γ, lacks the crystal's symmetry. For 107 bulk crystals with that warning, the HSE06 gaps were within 0.1 eV of VASP's. Its effect on the slabs is untested.", "warnings": ["Spin–orbit coupling may close or invert HfGeTe₄'s gap, which these edges don't allow for, so they may be out by a few tenths of an eV.", "Nothing tests how far the two crystals would react in time, or whether this interface could be grown. Other faces, endings or oxygen contents can give very different values."], "caution": "Some of these results are doubtful; see the notes after them.", "substrate": {"formula": "HfGeTe4", "space_group": "Cmc2_1", "lattice_lengths_A": [3.98, 16.195, 11.036], "face": "(010)", "cells_in_the_ending": 1, "outer_planes_before_relaxing": "Te, Te at 1.3 Å, Te at 1.6 Å, Hf at 2.2 Å", "on_the_relaxed_bare_face": "each element's outermost atom lies at a depth of 0.0 Å for Te, 2.1 Å for Hf and 3.3 Å for Ge", "hse06_gap_eV": 0.65, "r2scan_rvv10_gap_without_spin_orbit_coupling_eV": 0.48, "spin_orbit_coupling_included": true, "bare_ionisation_energy_eV": 4.66, "bare_electron_affinity_eV": 4.01}, "film": {"formula": "YB4", "space_group": "P4/mbm", "lattice_lengths_A": [7.096, 7.096, 4.013], "face": "(100)", "cells_in_the_ending": 1, "outer_planes_before_relaxing": "YB, B at 0.7 Å, B₃ at 1.2 Å, B at 1.6 Å", "on_the_relaxed_bare_face": "each element's outermost atom lies at a depth of 0.0 Å for B and 0.0 Å for Y", "note": "The lattice lengths are the unstrained crystal's, and the bare levels the strained film's.", "bare_work_function_eV": 3.74}, "fit": "3 cells of YB₄(100) on 2 of HfGeTe₄(010), with [001] along [100], in 87.8 Å² and 192 atoms; the film is strained by +3.7% and −0.8% in the plane and −0.5% along its normal", "values": {"electron_barrier_eV": 0.24, "hole_barrier_eV": 0.41, "work_of_separation_J_per_m2": 1.18, "shortest_distance_across_A": 2.21, "interface_dipole_eV": -0.51}, "standard_errors": {}, "definitions": {"electron_barrier_eV": "The substrate's conduction edge less the Fermi level.", "hole_barrier_eV": "The Fermi level less the substrate's valence edge.", "work_of_separation_J_per_m2": "The energy to part the interface into two relaxed slabs, with the film still strained.", "shortest_distance_across_A": "The shortest distance between an atom of the substrate and one of the film.", "interface_dipole_eV": "How far joining raises the film's levels against the substrate's, from where a common vacuum level puts them."}, "search": ["the learned potential PET-MAD, with D3's dispersion, relaxed 32 placings, and has a work of separation of 1.33 J/m² for this one", "HfGeTe₄ ends, before relaxing and in one cell of its face, in Te, Te at 1.3 Å, Te at 1.6 Å, Hf at 2.2 Å", "YB₄ ends, before relaxing and in one cell of its face, in YB, B at 0.7 Å, B₃ at 1.2 Å, B at 1.6 Å"], "other_endings": [], "bonding": "shortest distance across 2.21 Å (B–Te, the film's atom first); contacts within 1.17 times their covalent radii and 0.7 Å of both atoms' shortest: B–Te 4.6 per nm² at 2.21–2.54 Å, Y–Te 4.6 per nm² at 2.98–3.23 Å, Y–Hf 1.1 per nm² at 3.48 Å", "structure": {"cell_A": [[3.98, 0.0, 0.0], [0.0, 22.071, 0.0], [0.0, 0.0, 51.2]], "symbols": "Te Te Te Hf Te Ge Ge Te Hf Te Te Te Te Te Te Hf Te Ge Ge Te Hf Te Te Te Te Te Te Hf Te Ge Ge Te Hf Te Te Te Te Te Te Hf Te Ge Ge Te Hf Te Te Te Te Te Te Hf Te Ge Ge Te Hf Te Te Te Te Te Te Hf Te Ge Ge Te Hf Te Te Te Y B B B B B B B B Y Y B B B B B B B B Y Y B B B B B B B B Y Y B B B B B B B B Y Y B B B B B B B B Y Y B B B B B B B B Y Y B B B B B B B B Y Y B B B B B B B B Y Y B B B B B B B B Y Y B B B B B B B B Y Y B B B B B B B B Y Y B B B B B B B B Y", "substrate_atoms": 72, "positions_from_the_learned_potential_A": [[0.0, 10.69, 6.62], [0.0, 2.1, 7.86], [1.98, 8.02, 8.2], [1.99, 0.03, 8.74], [1.99, 4.68, 9.87], [3.98, 7.64, 9.97], [1.99, 2.11, 10.64], [3.98, 10.21, 10.75], [0.0, 5.53, 11.87], [0.0, 2.52, 12.39], [1.99, 7.59, 12.7], [1.99, 5.19, 14.03], [1.99, 10.71, 14.65], [1.99, 2.07, 15.99], [3.98, 8.04, 16.29], [3.98, 0.01, 16.82], [0.0, 4.68, 17.97], [1.99, 7.61, 18.04], [3.98, 2.09, 18.74], [1.99, 10.2, 18.82], [1.99, 5.53, 19.97], [1.99, 2.52, 20.49], [0.0, 7.59, 20.8], [3.98, 5.19, 22.13], [3.98, 10.71, 22.75], [3.98, 2.07, 24.08], [1.99, 8.04, 24.39], [1.99, 22.07, 24.87], [1.99, 4.8, 26.24], [3.98, 7.6, 26.18], [1.98, 2.09, 26.6], [0.0, 10.2, 26.81], [3.97, 5.51, 28.3], [3.97, 2.43, 28.3], [1.99, 7.75, 29.35], [1.99, 4.26, 30.17], [0.0, 21.73, 6.62], [0.0, 13.13, 7.86], [1.98, 19.05, 8.2], [1.99, 11.07, 8.74], [1.99, 15.72, 9.87], [3.98, 18.67, 9.97], [1.99, 13.15, 10.64], [3.98, 21.24, 10.75], [0.0, 16.56, 11.87], [0.0, 13.56, 12.39], [1.99, 18.62, 12.7], [1.99, 16.23, 14.03], [1.99, 21.75, 14.65], [1.99, 13.11, 15.99], [3.98, 19.08, 16.29], [3.98, 11.05, 16.82], [0.0, 15.72, 17.97], [1.99, 18.64, 18.04], [3.98, 13.13, 18.74], [1.99, 21.23, 18.82], [1.99, 16.56, 19.97], [1.99, 13.56, 20.49], [0.0, 18.62, 20.8], [3.98, 16.23, 22.13], [3.98, 21.75, 22.75], [3.98, 13.11, 24.08], [1.99, 19.08, 24.39], [1.99, 11.02, 24.84], [1.99, 15.9, 26.25], [0.0, 18.8, 26.17], [1.97, 12.52, 28.16], [3.98, 21.33, 26.92], [3.97, 16.82, 28.1], [3.96, 11.99, 29.96], [1.99, 18.68, 29.7], [1.98, 15.07, 29.41], [3.98, 13.16, 44.55], [1.99, 11.36, 44.58], [1.99, 7.98, 43.76], [1.99, 9.69, 43.72], [0.81, 10.94, 43.4], [3.17, 10.94, 43.4], [1.99, 12.23, 43.02], [1.99, 13.98, 42.76], [1.99, 10.69, 42.11], [3.98, 8.68, 42.11], [3.98, 12.27, 41.11], [1.99, 14.35, 41.06], [1.99, 10.27, 40.44], [1.99, 8.53, 40.09], [3.17, 14.62, 39.83], [0.81, 14.62, 39.83], [1.99, 13.34, 39.55], [1.99, 11.6, 39.22], [1.99, 7.53, 38.58], [3.98, 9.59, 38.53], [3.98, 13.26, 37.59], [1.99, 11.21, 37.54], [1.99, 7.92, 36.9], [1.99, 9.66, 36.58], [0.81, 10.93, 36.29], [3.17, 10.93, 36.3], [1.99, 12.2, 36.04], [1.99, 13.95, 35.7], [1.99, 10.65, 35.07], [0.0, 8.6, 35.04], [0.0, 12.32, 34.08], [1.99, 14.35, 34.03], [1.99, 10.27, 33.35], [1.99, 8.53, 33.04], [3.18, 14.59, 32.78], [0.8, 14.59, 32.78], [1.99, 13.33, 32.53], [1.99, 11.63, 32.41], [1.99, 7.44, 31.59], [3.98, 9.52, 31.56], [3.98, 5.8, 44.55], [1.99, 4.0, 44.58], [1.99, 0.62, 43.76], [1.99, 2.34, 43.72], [0.81, 3.59, 43.4], [3.17, 3.59, 43.4], [1.99, 4.87, 43.02], [1.99, 6.62, 42.76], [1.99, 3.34, 42.11], [3.98, 1.32, 42.11], [3.98, 4.91, 41.11], [1.99, 6.99, 41.06], [1.99, 2.91, 40.44], [1.99, 1.18, 40.09], [3.17, 7.26, 39.83], [0.81, 7.26, 39.83], [1.99, 5.99, 39.55], [1.99, 4.24, 39.22], [1.99, 0.17, 38.58], [3.98, 2.23, 38.53], [3.98, 5.91, 37.59], [1.99, 3.85, 37.54], [1.99, 0.57, 36.9], [1.99, 2.3, 36.57], [0.81, 3.57, 36.3], [3.17, 3.57, 36.3], [1.99, 4.85, 36.04], [1.99, 6.61, 35.7], [1.99, 3.29, 35.07], [0.0, 1.22, 35.0], [3.98, 4.96, 34.1], [1.99, 7.02, 34.04], [1.99, 2.91, 33.37], [1.99, 1.16, 33.06], [3.18, 7.24, 32.78], [0.8, 7.24, 32.78], [1.99, 5.99, 32.6], [1.99, 4.3, 32.4], [1.99, 0.23, 31.53], [3.98, 1.98, 31.4], [3.98, 20.52, 44.55], [1.99, 18.72, 44.58], [1.99, 15.33, 43.76], [1.99, 17.05, 43.72], [0.81, 18.3, 43.4], [3.17, 18.3, 43.4], [1.99, 19.59, 43.02], [1.99, 21.34, 42.76], [1.99, 18.05, 42.11], [3.98, 16.04, 42.11], [3.98, 19.63, 41.11], [1.99, 21.7, 41.06], [1.99, 17.63, 40.44], [1.99, 15.89, 40.09], [3.17, 21.97, 39.83], [0.81, 21.97, 39.83], [1.99, 20.7, 39.55], [1.99, 18.96, 39.22], [1.99, 14.88, 38.58], [3.98, 16.95, 38.53], [3.98, 20.62, 37.59], [1.99, 18.56, 37.54], [1.99, 15.28, 36.9], [1.99, 17.02, 36.56], [0.81, 18.3, 36.28], [3.17, 18.3, 36.28], [1.99, 19.57, 36.03], [1.99, 21.31, 35.68], [1.99, 18.03, 35.04], [0.0, 15.95, 35.02], [3.98, 19.68, 33.98], [1.99, 21.69, 34.01], [1.98, 17.64, 33.32], [1.99, 15.89, 33.04], [3.17, 21.95, 32.72], [0.81, 21.95, 32.72], [1.99, 20.72, 32.43], [1.99, 18.97, 32.21], [1.99, 14.83, 31.61], [3.97, 16.94, 31.56]], "relaxed_positions_A": [[0.0, 10.69, 6.62], [0.0, 2.1, 7.86], [1.98, 8.02, 8.2], [1.99, 0.03, 8.74], [1.99, 4.68, 9.87], [3.98, 7.64, 9.97], [1.99, 2.11, 10.64], [3.98, 10.21, 10.75], [0.0, 5.53, 11.87], [0.0, 2.52, 12.39], [1.99, 7.59, 12.7], [1.99, 5.19, 14.03], [1.99, 10.71, 14.65], [1.99, 2.07, 15.99], [3.98, 8.04, 16.29], [3.98, 0.01, 16.82], [0.0, 4.68, 17.97], [1.99, 7.61, 18.04], [3.98, 2.09, 18.74], [1.99, 10.2, 18.82], [1.99, 5.53, 19.97], [1.99, 2.52, 20.49], [0.0, 7.59, 20.8], [3.98, 5.19, 22.13], [3.98, 10.71, 22.75], [3.98, 2.07, 24.08], [1.99, 8.04, 24.39], [1.99, 22.07, 24.87], [1.99, 4.78, 26.24], [3.98, 7.59, 26.18], [1.99, 2.07, 26.63], [-0.0, 10.19, 26.82], [3.98, 5.5, 28.3], [3.98, 2.44, 28.32], [1.99, 7.74, 29.33], [1.99, 4.26, 30.15], [0.0, 21.73, 6.62], [0.0, 13.13, 7.86], [1.98, 19.05, 8.2], [1.99, 11.07, 8.74], [1.99, 15.72, 9.87], [3.98, 18.67, 9.97], [1.99, 13.15, 10.64], [3.98, 21.24, 10.75], [0.0, 16.56, 11.87], [0.0, 13.56, 12.39], [1.99, 18.62, 12.7], [1.99, 16.23, 14.03], [1.99, 21.75, 14.65], [1.99, 13.11, 15.99], [3.98, 19.08, 16.29], [3.98, 11.05, 16.82], [0.0, 15.72, 17.97], [1.99, 18.64, 18.04], [3.98, 13.13, 18.74], [1.99, 21.23, 18.82], [1.99, 16.56, 19.97], [1.99, 13.56, 20.49], [0.0, 18.62, 20.8], [3.98, 16.23, 22.13], [3.98, 21.75, 22.75], [3.98, 13.11, 24.08], [1.99, 19.08, 24.39], [1.99, 11.04, 24.89], [1.98, 15.93, 26.22], [-0.0, 18.77, 26.16], [1.98, 12.55, 28.09], [3.98, 21.34, 26.91], [3.97, 16.79, 28.09], [3.97, 12.02, 29.93], [1.99, 18.68, 29.72], [1.98, 15.05, 29.4], [3.98, 13.15, 44.56], [1.99, 11.35, 44.59], [1.99, 7.97, 43.76], [1.98, 9.69, 43.72], [0.81, 10.94, 43.41], [3.17, 10.94, 43.41], [1.99, 12.23, 43.03], [1.99, 13.97, 42.76], [1.99, 10.69, 42.12], [3.98, 8.67, 42.11], [3.98, 12.26, 41.12], [1.99, 14.34, 41.06], [1.99, 10.26, 40.45], [1.99, 8.53, 40.09], [3.17, 14.61, 39.83], [0.8, 14.61, 39.84], [1.99, 13.34, 39.56], [1.99, 11.6, 39.22], [1.99, 7.52, 38.58], [3.98, 9.59, 38.54], [3.98, 13.26, 37.59], [1.99, 11.2, 37.55], [1.99, 7.92, 36.91], [1.99, 9.66, 36.59], [0.81, 10.94, 36.29], [3.17, 10.94, 36.29], [1.99, 12.21, 36.04], [1.99, 13.97, 35.71], [1.99, 10.62, 35.06], [-0.0, 8.63, 35.03], [-0.0, 12.31, 34.07], [1.99, 14.34, 34.03], [1.99, 10.23, 33.37], [1.99, 8.5, 33.02], [3.18, 14.57, 32.77], [0.8, 14.57, 32.77], [1.99, 13.3, 32.53], [1.99, 11.6, 32.38], [1.99, 7.43, 31.56], [3.98, 9.54, 31.57], [3.98, 5.8, 44.56], [1.99, 4.0, 44.59], [1.99, 0.62, 43.76], [1.98, 2.33, 43.72], [0.81, 3.58, 43.41], [3.17, 3.58, 43.41], [1.99, 4.87, 43.03], [1.99, 6.62, 42.76], [1.99, 3.33, 42.12], [3.98, 1.32, 42.11], [3.98, 4.91, 41.12], [1.99, 6.99, 41.06], [1.99, 2.91, 40.45], [1.99, 1.17, 40.09], [3.17, 7.26, 39.83], [0.8, 7.25, 39.84], [1.99, 5.98, 39.56], [1.99, 4.24, 39.22], [1.99, 0.17, 38.58], [3.98, 2.23, 38.54], [3.98, 5.9, 37.59], [1.99, 3.84, 37.55], [1.99, 0.56, 36.91], [1.99, 2.3, 36.58], [0.81, 3.58, 36.3], [3.17, 3.58, 36.3], [1.99, 4.86, 36.04], [1.99, 6.62, 35.71], [1.99, 3.29, 35.06], [-0.0, 1.23, 35.02], [3.98, 4.96, 34.08], [1.99, 7.01, 34.03], [1.99, 2.88, 33.39], [1.99, 1.13, 33.09], [3.18, 7.21, 32.75], [0.8, 7.21, 32.75], [1.99, 5.96, 32.58], [1.99, 4.27, 32.42], [1.99, 0.24, 31.53], [3.98, 1.96, 31.42], [3.98, 20.51, 44.56], [1.99, 18.71, 44.59], [1.99, 15.33, 43.76], [1.98, 17.05, 43.72], [0.81, 18.3, 43.41], [3.17, 18.3, 43.41], [1.99, 19.58, 43.03], [1.99, 21.33, 42.76], [1.99, 18.05, 42.12], [3.98, 16.03, 42.11], [3.98, 19.62, 41.12], [1.99, 21.7, 41.06], [1.99, 17.62, 40.45], [1.99, 15.89, 40.09], [3.17, 21.97, 39.83], [0.8, 21.97, 39.84], [1.99, 20.7, 39.56], [1.99, 18.95, 39.22], [1.99, 14.88, 38.58], [3.98, 16.94, 38.54], [3.98, 20.62, 37.59], [1.99, 18.56, 37.55], [1.99, 15.28, 36.91], [1.99, 17.02, 36.57], [0.81, 18.3, 36.29], [3.17, 18.3, 36.29], [1.99, 19.57, 36.03], [1.99, 21.3, 35.7], [1.99, 18.02, 35.04], [-0.0, 15.97, 35.03], [3.98, 19.66, 34.01], [1.99, 21.68, 34.02], [1.99, 17.62, 33.34], [1.99, 15.87, 33.04], [3.17, 21.94, 32.73], [0.81, 21.94, 32.73], [1.99, 20.69, 32.44], [1.99, 18.96, 32.24], [1.99, 14.83, 31.6], [3.98, 16.92, 31.57]], "largest_force_eV_per_A": 0.011}, "notes_on_the_results": {"warnings": ["The joined cell has rearranged, moving an atom of Te in HfGeTe₄ by 2.0 Å, and another search could end elsewhere."]}, "run_times": ["structure search with the learned potential PET-MAD and D3 (192 atoms): 304 s on 16 vCPUs (Intel Xeon).", "r²SCAN+rVV10 potentials and edges of a bulk crystal in our DFT code (12 atoms): 13 s on 16 vCPUs (Intel Xeon).", "HSE06 band edges of a bulk crystal in our DFT code (12 atoms): 47 s on 16 vCPUs (Intel Xeon).", "r²SCAN+rVV10 relaxation of a slab in our DFT code, 3 runs (72 to 192 atoms): 142 to 1,118 s each on 16 vCPUs (Intel Xeon).", "r²SCAN+rVV10 single point of a slab in our DFT code, 3 runs (72 to 192 atoms): 112 to 571 s each on 16 vCPUs (Intel Xeon)."]}